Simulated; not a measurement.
{"subject": "Diffusion of O as an interstitial along the Σ5 (210)[001] symmetric tilt boundary of NiAl (CsCl type)", "series": ["Interstitials diffusing along the Σ5 (210)[001] symmetric tilt boundary of NiAl (CsCl type), in which the moving element changes", "Diffusion of O as an interstitial along grain boundaries of NiAl (CsCl type), in which the boundary changes"], "method": "Plane-wave PAW r²SCAN, at a cutoff of 540 eV, with no spin–orbit coupling, zero-point energy, tunnelling or entropy. The periodic cell has 176 sites and one defect, 8.6 Å from its images. Its size is fixed, as are the atoms at its second boundary, 14.4 Å away. The perfect crystal's cell has 128 sites, and meshes that are about as dense. A learned potential proposed the defect's forms and the hops between them, some of several atoms at once, within about 4.5 Å of the boundary. An optimiser of ours then relaxed on r²SCAN's forces the forms that might be lowest, and the forms and saddles of the lowest routes, aiming at 0.03 eV/Å, on 5 k-points and with a Gaussian smearing of 0.25 eV. Those runs had no spin. Hops in which atoms pass from site to site in a ring round the cell, or that take an antisite about half its width from the rest of the defect, were left out. Each relaxed hop was traced from end to end, in steps that move no atom by more than about 1 Å, so a short one may have no points but its ends and its top. No frequencies were calculated. Each energy is a single point on 27 k-points, with a search for lower electronic states, extrapolated from a smearing of 0.15 eV. There the program solves a few k-points and interpolates to the rest, and the search's trials take a coarser mesh. The other methods are such single points on r²SCAN's deciding structures, on 27 k-points, scaled to their own volume of NiAl: PBEsol (510 eV, lengths × 0.9993) and RPBE (510 eV, lengths × 1.0186). Lengths, charges and moments are r²SCAN's. A route is a chain of hops that carries O on without end, at least partly along the named direction, and its migration barrier is its highest point over that defect's lowest form. Each migration barrier counts from the lowest state in its own cell, so where the boundary binds the mover it can have a higher one than the crystal and still carry more.", "known_errors": "In random cases without a gap, a second search, twice as hard and on another potential, changed the easiest direction's value by 0.03 eV on average (2% of the mean value), and by over 0.1 eV in 4 of 32, and the other direction's by 0.02 eV on average (1% of the mean value), and by over 0.1 eV in 3 of 32. In tests, mostly of metals' grain boundaries, a new search in a cell of about twice the area changed the easiest direction's value by 0.15 eV on average (8% of the mean value), and by over 0.1 eV in 7 of 12, and the other direction's by 0.13 eV on average (6% of the mean value), and by over 0.1 eV in 3 of 11. One ordered boundary or interface at 0 K isn't a real one, which is more disordered and has many routes.", "lab_check": "Too few measurements could be compared to pass or fail our migration barriers in conducting compounds. The mean error of r²SCAN was 1.56 eV for 3 loosely measured activation energies of guests in films of TiN (205% of their size, with all of ours too high). Such measurements disagree widely, and a film may have open gaps between its grains.", "clean_boundary": {"method": "r²SCAN", "crystal": "CsCl type", "sigma": 5, "disorientation_deg": 36.87, "energy_J_m2": 1.189, "excess_volume_A": 0.34, "work_of_separation_J_m2": 3.28, "roomiest_hole_radius_A": 1.98, "roomiest_hole_radius_in_the_bulk_A": 1.6, "repeat_in_coincidence_cells": 1, "found_by": "A search of 932 trials on interatomic potentials, ranked by the learned PET-MAD, varied the grains' slide, the boundary's number of atoms and its repeat, at the crystal's composition. r²SCAN relaxed the lowest candidates, and this is the lowest of those that ended soundly, or the simplest that ties with it."}, "in_the_perfect_crystal": [{"defect": "O as an interstitial", "searched": {"PET-MAD": {"starts": 19, "forms": 1, "paths": 5}, "r²SCAN": {"forms": 2, "paths": 1, "further_tops_looked_at": 1}}, "forms": [{"form": "A", "O": {"neighbours_A": {"Al": [1.77, 1.77], "Ni": [1.92, 1.92]}, "next_atom_beyond_those_A": 2.62, "Voronoi_volume_A3": 8.4, "Bader_charge_e": -1.6}, "over_the_lowest_form_eV": {"r²SCAN": 0.0}}, {"form": "B", "O": {"neighbours_A": {"Al": [1.73, 1.73], "Ni": [2.14, 2.14, 2.23, 2.23]}, "next_atom_beyond_those_A": 3.18, "Voronoi_volume_A3": 8.2, "Bader_charge_e": -1.6}, "over_the_lowest_form_eV": {"r²SCAN": 0.06}}], "main_hops": [{"hop": 1, "between_forms": ["B", "B"], "atoms_that_move_A": [["O", 2.03]], "O_at_the_top": {"neighbours_A": {"Al": [1.73, 1.73], "Ni": [2.14, 2.14, 2.23, 2.23]}, "next_atom_beyond_those_A": 3.18, "Voronoi_volume_A3": 8.2, "Bader_charge_e": -1.6}, "top": "Its higher end, as no barrier was found between the two.", "top_over_its_two_ends_eV": {"r²SCAN": [0.0, 0.0]}, "top_over_the_lowest_form_eV": {"r²SCAN": 0.06}}], "lowest_route_in_any_direction": {"hops_in_a_repeat": 2, "repeat_A": 2.86, "highest_hop": 1, "migration_barrier_eV": {"r²SCAN": 0.06, "PBEsol": 0.15, "RPBE": 0.09}}}], "at_the_boundary": [{"defect": "O as an interstitial", "searched": {"PET-MAD": {"starts": 140, "forms": 41, "paths": 517}, "r²SCAN": {"forms": 13, "paths": 7, "further_tops_looked_at": 32}}, "forms": [{"form": "A", "O": {"height_A": 0.26, "neighbours_A": {"Al": [1.87, 1.9, 1.9, 1.93]}, "next_atom_beyond_those_A": 2.46, "Voronoi_volume_A3": 9.6, "Bader_charge_e": -1.87}, "over_the_lowest_form_eV": {"r²SCAN": 0.0}}, {"form": "B", "O": {"height_A": 0.88, "neighbours_A": {"Al": [1.82, 1.83, 1.88], "Ni": [2.14]}, "next_atom_beyond_those_A": 2.7, "Voronoi_volume_A3": 9.6, "Bader_charge_e": -1.78}, "over_the_lowest_form_eV": {"r²SCAN": 0.27}}, {"form": "C", "O": {"height_A": 0.69, "neighbours_A": {"Al": [1.86, 1.86, 1.87], "Ni": [2.11]}, "next_atom_beyond_those_A": 2.58, "Voronoi_volume_A3": 9.5, "Bader_charge_e": -1.78}, "over_the_lowest_form_eV": {"r²SCAN": 0.35}}, {"form": "D", "O": {"height_A": 4.28, "neighbours_A": {"Al": [1.83, 1.91, 1.96], "Ni": [1.95, 1.95]}, "next_atom_beyond_those_A": 2.68, "Voronoi_volume_A3": 8.2, "Bader_charge_e": -1.68}, "over_the_lowest_form_eV": {"r²SCAN": 1.86}}, {"form": "E", "O": {"height_A": 3.97, "neighbours_A": {"Al": [1.87, 1.93, 2.03, 2.2], "Ni": [1.92, 1.97]}, "next_atom_beyond_those_A": 3.04, "Voronoi_volume_A3": 7.9, "Bader_charge_e": -1.73}, "over_the_lowest_form_eV": {"r²SCAN": 2.06}}, {"form": "F", "O": {"height_A": 3.17, "neighbours_A": {"Al": [1.76, 1.76], "Ni": [2.11, 2.13, 2.21, 2.22]}, "next_atom_beyond_those_A": 3.18, "Voronoi_volume_A3": 8.3, "Bader_charge_e": -1.6}, "over_the_lowest_form_eV": {"r²SCAN": 2.08}}, {"form": "G", "O": {"height_A": 2.86, "neighbours_A": {"Al": [1.78, 1.79], "Ni": [2.02, 2.02, 2.2, 2.21]}, "next_atom_beyond_those_A": 2.94, "Voronoi_volume_A3": 8.0, "Bader_charge_e": -1.55}, "over_the_lowest_form_eV": {"r²SCAN": 2.1}}, {"form": "H", "O": {"height_A": 4.64, "neighbours_A": {"Al": [1.72, 1.72]}, "next_atom_beyond_those_A": 2.11, "Voronoi_volume_A3": 8.3, "Bader_charge_e": -1.6}, "over_the_lowest_form_eV": {"r²SCAN": 2.23}}], "main_hops": [{"hop": 1, "between_forms": ["A", "B"], "atoms_that_move_A": [["O", 1.05]], "O_at_the_top": {"height_A": 0.64, "neighbours_A": {"Al": [1.8, 1.82, 1.84]}, "next_atom_beyond_those_A": 2.52, "Voronoi_volume_A3": 10.1, "Bader_charge_e": -1.79}, "top_over_its_two_ends_eV": {"r²SCAN": [0.32, 0.05]}, "top_over_the_lowest_form_eV": {"r²SCAN": 0.32}}, {"hop": 2, "between_forms": ["B", "C"], "atoms_that_move_A": [["O", 0.75]], "O_at_the_top": {"height_A": 0.8, "neighbours_A": {"Al": [1.86, 1.89, 2.04, 2.16], "Ni": [2.11]}, "next_atom_beyond_those_A": 2.58, "Voronoi_volume_A3": 9.3, "Bader_charge_e": -1.82}, "top_over_its_two_ends_eV": {"r²SCAN": [0.12, 0.04]}, "top_over_the_lowest_form_eV": {"r²SCAN": 0.38}}, {"hop": 3, "between_forms": ["D", "G"], "atoms_that_move_A": [["O", 1.48]], "O_at_the_top": {"height_A": 3.7, "neighbours_A": {"Ni": [1.9, 1.9], "Al": [1.96, 1.96, 1.97, 2.35]}, "next_atom_beyond_those_A": 2.95, "Voronoi_volume_A3": 7.9, "Bader_charge_e": -1.67}, "top_over_its_two_ends_eV": {"r²SCAN": [0.37, 0.13]}, "top_over_the_lowest_form_eV": {"r²SCAN": 2.23}}, {"hop": 4, "between_forms": ["H", "E"], "atoms_that_move_A": [["O", 2.54]], "O_at_the_top": {"height_A": 4.64, "neighbours_A": {"Al": [1.72, 1.72]}, "next_atom_beyond_those_A": 2.11, "Voronoi_volume_A3": 8.3, "Bader_charge_e": -1.6}, "top": "Its higher end, as no barrier was found between the two.", "top_over_its_two_ends_eV": {"r²SCAN": [0.0, 0.18]}, "top_over_the_lowest_form_eV": {"r²SCAN": 2.23}}, {"hop": 5, "between_forms": ["D", "H"], "atoms_that_move_A": [["O", 1.31]], "O_at_the_top": {"height_A": 4.64, "neighbours_A": {"Al": [1.72, 1.72]}, "next_atom_beyond_those_A": 2.11, "Voronoi_volume_A3": 8.3, "Bader_charge_e": -1.6}, "top": "Its higher end, as no barrier was found between the two.", "top_over_its_two_ends_eV": {"r²SCAN": [0.38, 0.0]}, "top_over_the_lowest_form_eV": {"r²SCAN": 2.23}}, {"hop": 6, "between_forms": ["G", "F"], "atoms_that_move_A": [["O", 1.8]], "O_at_the_top": {"height_A": 3.51, "neighbours_A": {"Al": [1.84, 1.85, 2.25], "Ni": [1.9, 1.9]}, "next_atom_beyond_those_A": 2.67, "Voronoi_volume_A3": 8.2, "Bader_charge_e": -1.6}, "top_over_its_two_ends_eV": {"r²SCAN": [0.14, 0.16]}, "top_over_the_lowest_form_eV": {"r²SCAN": 2.24}}], "lowest_route_along_[001]": {"hops_in_a_repeat": 4, "repeat_A": {"[001]": 2.86, "[1-20]": 0.0}, "highest_hop": 2, "migration_barrier_eV": {"r²SCAN": 0.38, "PBEsol": 0.28, "RPBE": 0.35}}, "lowest_route_along_[1-20]": {"hops_in_a_repeat": 5, "repeat_A": {"[001]": 2.86, "[1-20]": 6.4}, "highest_hop": 6, "migration_barrier_eV": {"r²SCAN": 2.24, "PBEsol": 2.18, "RPBE": 2.05}}}], "result": {"in the perfect crystal": {"migration_barrier_eV": {"r²SCAN": 0.06, "PBEsol": 0.15, "RPBE": 0.09}}, "along [001]": {"migration_barrier_eV": {"r²SCAN": 0.38, "PBEsol": 0.28, "RPBE": 0.35}}, "along [1-20]": {"migration_barrier_eV": {"r²SCAN": 2.24, "PBEsol": 2.18, "RPBE": 2.05}}, "segregation_energy_eV_negative_if_bound": {"r²SCAN": -2.22, "PBEsol": -2.08, "RPBE": -2.01}, "easiest_top_over_the_lowest_state_in_the_perfect_crystal_eV": {"r²SCAN": -1.84, "PBEsol": -1.79, "RPBE": -1.65}, "easiest_direction_less_the_perfect_crystal_eV": {"r²SCAN": 0.33, "PBEsol": 0.13, "RPBE": 0.26}, "agreement": "The methods agree on the sign. In r²SCAN, PBEsol and RPBE the migration barrier is higher along the boundary. They span 0.20 eV, or 61% of the largest.", "with_the_segregation_energy_counted": {"about": "That difference plus the segregation energy is the change in the activation energy of the flux that this defect carries, while it's dilute and in equilibrium with the perfect crystal. A strongly bound one soon fills its sites, and then gains less. Another defect may carry more.", "easiest_direction_less_the_perfect_crystal_eV": {"r²SCAN": -1.89, "PBEsol": -1.95, "RPBE": -1.74}, "agreement": "The methods agree on the sign. In r²SCAN, PBEsol and RPBE that flux has a lower activation energy along the boundary. They span 0.21 eV, or 11% of the largest."}, "log10_rates": {"about": "The common logarithm of (kT/h) exp(−E/kT), per second, with that migration barrier as E. The prefactor is assumed, and entropies and correlation are left out, so it may be off by a few powers of ten. It's for a defect that is already there.", "at_100_C": {"easiest direction": {"r²SCAN": 7.8, "PBEsol": 9.1, "RPBE": 8.2, "spread": 1.3}, "perfect crystal": {"r²SCAN": 12.1, "PBEsol": 10.9, "RPBE": 11.7, "spread": 1.2}}, "at_400_C": {"easiest direction": {"r²SCAN": 10.3, "PBEsol": 11.1, "RPBE": 10.5, "spread": 0.8}, "perfect crystal": {"r²SCAN": 12.7, "PBEsol": 12.0, "RPBE": 12.5, "spread": 0.7}}}}, "structures": {"of": "O as an interstitial, at the boundary, relaxed in r²SCAN", "cell_A": [[5.7275, 6.4036, 0.0], [-5.7275, 6.4036, 0.0], [0.0, 0.0, 28.8485]], "boundary_at_z_A": 14.42, "symbols": "Al Ni Al Ni Al Ni Al Ni Al Ni Al Ni Al Ni Al Ni Al Ni Al Ni Al Ni Al Ni Ni Al Ni Al Ni Al Ni Al Ni Al Ni Al Ni Al Ni Al Ni Al Ni Al Ni Al Ni Al Ni Al Ni Al Ni Al Ni Al Ni Al Ni Al Ni Al Ni Al Ni Al Ni Al Ni Al Ni Al Ni Al Ni Al Ni Al Ni Al Ni Al Ni Al Ni Al Ni Al Ni Al Ni Al Ni Al Ni Al Ni Al Ni Al Ni Al Ni Al Ni Al Ni Al Ni Al Ni Al Ni Al Ni Al Ni Al Ni Al Ni Al Ni Al Ni Al Ni Al Ni Al Ni Al Ni Al Ni Al Ni Al Ni Al Ni Al Ni Al Ni Al Ni Al Ni Al Ni Al Ni Al Ni Al Ni Al Ni Al Ni Al Ni Al Ni Al Ni Al Ni Al Ni Al Ni Al Ni Al O", "lowest_form_A": [[-2.15, 10.8, 0.75], [-0.72, 12.58, 1.6], [-2.15, 8.12, 1.89], [-2.15, 10.45, 27.23], [-0.72, 8.63, 28.1], [-2.15, 6.72, 28.5], [0.72, 4.4, 0.75], [2.15, 6.18, 1.6], [0.72, 1.72, 1.89], [0.72, 4.04, 27.23], [2.15, 2.23, 28.1], [0.72, 0.32, 28.5], [0.72, 10.8, 0.75], [2.15, 12.58, 1.6], [0.72, 8.12, 1.89], [0.72, 10.45, 27.23], [2.15, 8.63, 28.1], [0.72, 6.72, 28.5], [3.58, 10.8, 0.75], [5.01, 12.58, 1.6], [3.58, 8.12, 1.89], [3.58, 10.45, 27.23], [5.01, 8.63, 28.1], [3.58, 6.72, 28.5], [-0.71, 10.02, 2.63], [-2.15, 11.94, 3.38], [-0.72, 7.52, 3.92], [-2.15, 9.4, 4.57], [-0.71, 11.29, 5.26], [-2.15, 6.83, 5.86], [-0.72, 8.73, 6.47], [-2.15, 10.67, 7.16], [-0.71, 12.6, 7.79], [-2.15, 8.12, 8.4], [-0.72, 10.05, 9.08], [-2.15, 11.96, 9.7], [-0.74, 7.48, 10.33], [-2.16, 9.4, 10.95], [-0.72, 11.3, 11.65], [-2.14, 6.8, 12.27], [-0.75, 8.76, 12.83], [-2.14, 10.65, 13.58], [-0.74, 12.51, 14.08], [-0.68, 8.4, 15.2], [-2.11, 6.62, 16.05], [-0.72, 11.06, 16.34], [-2.08, 9.12, 17.17], [-0.68, 7.22, 17.84], [-2.16, 11.63, 18.36], [-0.7, 9.78, 19.05], [-2.13, 7.88, 19.71], [-0.73, 12.34, 20.32], [-2.15, 10.44, 20.94], [-0.71, 8.51, 21.62], [-2.15, 6.58, 22.24], [-0.72, 11.06, 22.88], [-2.15, 9.13, 23.53], [-0.72, 7.23, 24.17], [-2.15, 11.72, 24.81], [-0.72, 9.79, 25.4], [-2.15, 7.9, 26.11], [-0.72, 12.37, 26.73], [2.15, 3.62, 2.63], [0.72, 5.54, 3.38], [2.15, 1.12, 3.92], [0.72, 2.99, 4.57], [2.15, 4.89, 5.25], [0.72, 0.43, 5.86], [2.15, 2.34, 6.47], [0.71, 4.26, 7.16], [2.15, 6.2, 7.78], [0.72, 1.72, 8.4], [2.14, 3.65, 9.06], [0.71, 5.56, 9.7], [2.14, 1.04, 10.3], [0.72, 3.0, 10.95], [2.14, 4.92, 11.65], [0.7, 0.4, 12.27], [2.15, 2.22, 12.7], [0.7, 4.25, 13.58], [2.14, 6.32, 14.0], [2.14, 1.91, 15.26], [0.67, 0.22, 16.05], [2.14, 4.61, 16.38], [0.65, 2.71, 17.17], [2.14, 0.83, 17.84], [0.72, 5.23, 18.36], [2.14, 3.36, 19.03], [0.69, 1.47, 19.71], [2.14, 5.93, 20.31], [0.72, 4.03, 20.94], [2.15, 2.1, 21.61], [0.71, 0.18, 22.24], [2.15, 4.66, 22.87], [0.72, 2.72, 23.53], [2.15, 0.82, 24.17], [0.72, 5.32, 24.8], [2.15, 3.39, 25.4], [0.72, 1.5, 26.11], [2.15, 5.96, 26.73], [2.15, 10.02, 2.63], [0.72, 11.94, 3.38], [2.15, 7.52, 3.92], [0.72, 9.4, 4.57], [2.15, 11.29, 5.26], [0.71, 6.83, 5.86], [2.15, 8.73, 6.47], [0.72, 10.66, 7.16], [2.15, 12.6, 7.79], [0.71, 8.12, 8.41], [2.15, 10.03, 9.09], [0.72, 11.95, 9.71], [2.15, 7.48, 10.34], [0.7, 9.4, 10.97], [2.15, 11.28, 11.66], [0.69, 6.85, 12.24], [2.14, 8.78, 12.81], [0.7, 10.59, 13.67], [2.15, 12.51, 14.08], [2.14, 8.45, 15.21], [0.75, 6.58, 16.03], [2.14, 11.09, 16.32], [0.73, 9.17, 17.1], [2.14, 7.23, 17.84], [0.71, 11.67, 18.36], [2.14, 9.8, 19.04], [0.73, 7.89, 19.72], [2.15, 12.35, 20.31], [0.72, 10.45, 20.95], [2.15, 8.52, 21.62], [0.72, 6.58, 22.25], [2.15, 11.07, 22.88], [0.71, 9.13, 23.54], [2.15, 7.23, 24.17], [0.72, 11.72, 24.81], [2.15, 9.79, 25.4], [0.72, 7.91, 26.11], [2.15, 12.37, 26.73], [5.01, 10.02, 2.63], [3.58, 11.94, 3.38], [5.01, 7.52, 3.92], [3.58, 9.4, 4.57], [5.01, 11.29, 5.26], [3.58, 6.83, 5.86], [5.01, 8.73, 6.47], [3.58, 10.66, 7.16], [5.01, 12.6, 7.79], [3.58, 8.12, 8.41], [5.01, 10.05, 9.08], [3.58, 11.95, 9.71], [5.03, 7.48, 10.33], [3.59, 9.4, 10.97], [5.01, 11.3, 11.64], [3.6, 6.85, 12.24], [5.04, 8.76, 12.83], [3.59, 10.59, 13.67], [5.03, 12.51, 14.07], [4.97, 8.4, 15.2], [3.53, 6.58, 16.03], [5.01, 11.06, 16.34], [3.56, 9.17, 17.1], [4.97, 7.22, 17.84], [3.58, 11.67, 18.36], [4.99, 9.78, 19.05], [3.56, 7.89, 19.72], [5.02, 12.34, 20.32], [3.57, 10.45, 20.95], [5.0, 8.51, 21.62], [3.57, 6.58, 22.25], [5.01, 11.06, 22.88], [3.58, 9.13, 23.54], [5.01, 7.23, 24.17], [3.58, 11.72, 24.81], [5.01, 9.79, 25.4], [3.58, 7.91, 26.11], [5.01, 12.37, 26.73], [2.14, 3.68, 14.68]], "top_of_the_easiest_route_A": [[-2.15, 10.8, 0.75], [-0.72, 12.58, 1.6], [-2.15, 8.12, 1.89], [-2.15, 10.45, 27.23], [-0.72, 8.63, 28.1], [-2.15, 6.72, 28.5], [0.72, 4.4, 0.75], [2.15, 6.18, 1.6], [0.72, 1.72, 1.89], [0.72, 4.04, 27.23], [2.15, 2.23, 28.1], [0.72, 0.32, 28.5], [0.72, 10.8, 0.75], [2.15, 12.58, 1.6], [0.72, 8.12, 1.89], [0.72, 10.45, 27.23], [2.15, 8.63, 28.1], [0.72, 6.72, 28.5], [3.58, 10.8, 0.75], [5.01, 12.58, 1.6], [3.58, 8.12, 1.89], [3.58, 10.45, 27.23], [5.01, 8.63, 28.1], [3.58, 6.72, 28.5], [-0.72, 10.02, 2.63], [-2.15, 11.94, 3.38], [-0.72, 7.52, 3.92], [-2.15, 9.39, 4.57], [-0.72, 11.29, 5.26], [-2.15, 6.82, 5.86], [-0.72, 8.73, 6.48], [-2.16, 10.66, 7.16], [-0.73, 12.61, 7.8], [-2.15, 8.11, 8.42], [-0.72, 10.05, 9.06], [-2.16, 11.95, 9.72], [-0.71, 7.45, 10.37], [-2.13, 9.39, 10.94], [-0.72, 11.28, 11.67], [-2.16, 6.81, 12.28], [-0.71, 8.73, 12.79], [-2.14, 10.55, 13.68], [-0.71, 12.47, 14.07], [-0.72, 8.38, 15.16], [-2.17, 6.6, 16.02], [-0.71, 11.07, 16.32], [-2.15, 9.18, 17.04], [-0.73, 7.24, 17.82], [-2.1, 11.71, 18.39], [-0.71, 9.79, 19.01], [-2.13, 7.89, 19.72], [-0.69, 12.37, 20.32], [-2.12, 10.47, 20.93], [-0.71, 8.52, 21.61], [-2.14, 6.59, 22.24], [-0.7, 11.08, 22.87], [-2.14, 9.14, 23.53], [-0.71, 7.23, 24.17], [-2.14, 11.72, 24.8], [-0.71, 9.8, 25.4], [-2.14, 7.91, 26.11], [-0.71, 12.37, 26.73], [2.15, 3.61, 2.64], [0.71, 5.54, 3.38], [2.15, 1.11, 3.92], [0.71, 2.99, 4.57], [2.14, 4.88, 5.26], [0.71, 0.42, 5.86], [2.15, 2.32, 6.48], [0.71, 4.25, 7.16], [2.13, 6.19, 7.8], [0.7, 1.71, 8.42], [2.14, 3.63, 9.08], [0.71, 5.53, 9.73], [2.15, 1.06, 10.34], [0.71, 2.98, 10.96], [2.16, 4.86, 11.68], [0.68, 0.46, 12.27], [2.19, 2.33, 12.76], [0.71, 4.18, 13.61], [2.17, 6.06, 14.1], [2.14, 2.01, 15.15], [0.72, 0.19, 16.05], [2.23, 4.74, 16.41], [0.8, 2.75, 17.26], [2.17, 0.83, 17.83], [0.71, 5.27, 18.35], [2.19, 3.41, 19.05], [0.74, 1.51, 19.71], [2.15, 5.96, 20.31], [0.72, 4.05, 20.93], [2.16, 2.13, 21.61], [0.73, 0.19, 22.25], [2.15, 4.67, 22.87], [0.72, 2.73, 23.52], [2.15, 0.83, 24.17], [0.72, 5.32, 24.8], [2.15, 3.39, 25.4], [0.72, 1.5, 26.11], [2.15, 5.96, 26.73], [2.15, 10.02, 2.63], [0.71, 11.94, 3.38], [2.14, 7.52, 3.92], [0.71, 9.39, 4.57], [2.14, 11.29, 5.26], [0.71, 6.82, 5.86], [2.14, 8.73, 6.48], [0.7, 10.67, 7.15], [2.14, 12.6, 7.8], [0.71, 8.11, 8.42], [2.12, 10.06, 9.06], [0.7, 11.96, 9.72], [2.12, 7.45, 10.36], [0.7, 9.39, 10.95], [2.1, 11.3, 11.66], [0.71, 6.8, 12.32], [2.13, 8.74, 12.8], [0.7, 10.56, 13.66], [2.09, 12.52, 14.06], [2.13, 8.39, 15.17], [0.71, 6.6, 16.03], [2.15, 11.05, 16.31], [0.69, 9.16, 17.06], [2.14, 7.25, 17.83], [0.72, 11.66, 18.36], [2.14, 9.79, 19.01], [0.71, 7.88, 19.69], [2.15, 12.36, 20.31], [0.72, 10.46, 20.92], [2.15, 8.52, 21.61], [0.72, 6.58, 22.24], [2.15, 11.07, 22.87], [0.72, 9.14, 23.52], [2.15, 7.23, 24.17], [0.72, 11.73, 24.8], [2.15, 9.8, 25.4], [0.72, 7.91, 26.11], [2.15, 12.37, 26.73], [5.01, 10.02, 2.64], [3.58, 11.94, 3.38], [5.01, 7.52, 3.92], [3.57, 9.39, 4.57], [5.01, 11.29, 5.26], [3.57, 6.83, 5.86], [5.0, 8.73, 6.48], [3.57, 10.66, 7.16], [5.01, 12.59, 7.8], [3.56, 8.12, 8.41], [5.0, 10.04, 9.08], [3.57, 11.95, 9.72], [4.97, 7.47, 10.33], [3.52, 9.41, 10.92], [4.99, 11.27, 11.68], [3.56, 6.8, 12.29], [4.9, 8.75, 12.71], [3.52, 10.6, 13.63], [4.97, 12.49, 14.07], [4.91, 8.33, 15.08], [3.62, 6.64, 16.06], [5.02, 11.06, 16.32], [3.55, 9.17, 17.06], [5.03, 7.27, 17.84], [3.57, 11.66, 18.35], [5.0, 9.8, 19.02], [3.58, 7.89, 19.71], [5.01, 12.35, 20.31], [3.57, 10.45, 20.92], [5.02, 8.52, 21.61], [3.59, 6.59, 22.25], [5.01, 11.07, 22.87], [3.58, 9.13, 23.52], [5.01, 7.23, 24.17], [3.58, 11.72, 24.8], [5.01, 9.8, 25.4], [3.58, 7.91, 26.11], [5.01, 12.37, 26.73], [0.5, 3.23, 15.23]]}, "run_times": ["search for forms and paths on the learned potential PET-MAD (177 atoms): 4,971 s on 16 vCPUs (Intel Xeon).", "r²SCAN relaxations of forms, paths and saddles in the DFT code, 33 runs (177 atoms): 84 to 1,753 s each on 16 vCPUs (AMD EPYC, Intel Xeon).", "search for forms and paths on the learned potential PET-MAD, 16 runs (129 to 177 atoms): 3 to 1,894 s each on 8 vCPUs (AMD EPYC, Intel Xeon).", "r²SCAN single point, with a search for lower electronic states, in the DFT code, 12 runs (177 atoms): 54 to 68 s each on one H100.", "PBEsol stresses of the perfect crystal, for its lattice, in the DFT code (2 atoms): 5 s on 16 vCPUs (AMD EPYC).", "PBEsol single point, with a search for lower electronic states, in the DFT code, 4 runs (177 atoms): 28 to 35 s each on one H100.", "RPBE stresses of the perfect crystal, for its lattice, in the DFT code (2 atoms): 7 s on 16 vCPUs (AMD EPYC).", "RPBE single point, with a search for lower electronic states, in the DFT code, 4 runs (177 atoms): 29 to 31 s each on one H100.", "r²SCAN single point, with a search for lower electronic states, in the DFT code, 3 runs (129 to 176 atoms): 263 to 1,293 s each on 16 vCPUs (AMD EPYC, Intel Xeon).", "PBEsol single point, with a search for lower electronic states, in the DFT code, 3 runs (129 to 176 atoms): 84 to 469 s each on 16 vCPUs (AMD EPYC, Intel Xeon).", "RPBE single point, with a search for lower electronic states, in the DFT code, 3 runs (129 to 176 atoms): 108 to 703 s each on 16 vCPUs (AMD EPYC, AMD EPYC 9R45, Intel Xeon).", "r²SCAN relaxations of forms, paths and saddles in the DFT code, 3 runs (129 atoms): 312 to 337 s each on 8 vCPUs (AMD EPYC, Intel Xeon).", "r²SCAN single point, with a search for lower electronic states, in the DFT code (128 atoms): 32 s on one H200.", "PBEsol single point, with a search for lower electronic states, in the DFT code (128 atoms): 19 s on one H200.", "RPBE single point, with a search for lower electronic states, in the DFT code (128 atoms): 20 s on one H200."]}